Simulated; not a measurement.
{"formula": "Ta7Se12", "space_group": "C2/m", "property": "plasma frequency and Fermi velocity", "method": {"name": "r²SCAN+rVV10", "program": "The DFT code and BoltzTraP2 26.3.1", "known_error": "In our tests on 28 metals, its plasma frequencies missed the measured ones by 13% in the median and were mostly too high, most of all in the magnets Fe and FeSn, at 1.7 and 2.6 times the measured."}, "notes": ["BoltzTraP2 interpolated the bands from 410 irreducible k-points. The sums over the Fermi surface are at 300 K, without spin–orbit coupling. The plasma frequency is Drude's, unscreened. All electrons are taken to have one mean free path λ, which isn't calculated. Correlations that make electrons heavier are left out.", "These are the figures of the magnetic order that is given, and can change much with that order.", "The remaining notes are on the crystal's structure and ground state.", "The magnetic orders were compared without spin–orbit coupling, which is strong on Ta, and can change which is lowest.", "r²SCAN+rVV10 can give a metal moments that are too large, or that the real one lacks, and can choose the wrong order."], "caution": "The crystal's structure or ground state is in some doubt; see the notes after the results.", "values": {"plasma_frequency_eV": 2.15, "rms_fermi_velocity_1e5_m_per_s": 3.17, "resistivity_times_mean_free_path_1e-16_ohm_m2": 34.8, "lowest_plasma_frequency_eV": 1.24, "highest_plasma_frequency_eV": 2.48, "resistivity_times_mean_free_path_along_best_axis_1e-16_ohm_m2": 25.5, "resistivity_times_mean_free_path_along_worst_axis_1e-16_ohm_m2": 130, "spin_polarisation_of_current_percent": 14}, "structure": {"cell": {"a": 5.961, "b": 10.325, "c": 13.169, "beta": 98.68}, "sites": [["Ta", "2a", 0, 0, 0], ["Ta", "4i", 0.0838, 0, 0.251], ["Ta", "8j", 0.0839, 0.3334, 0.2516], ["Se", "4i", 0.2065, 0, 0.6214], ["Se", "4i", 0.2979, 0, 0.8788], ["Se", "8j", 0.2096, 0.1692, 0.1213], ["Se", "8j", 0.2073, 0.3335, 0.6214]], "relaxed_in": "r²SCAN+rVV10", "starting_structure": "a guess, made by putting other elements into another crystal's structure, and relaxing or resizing it with learned potentials"}, "ground_state": {"method": "r²SCAN+rVV10", "program": "dft", "energy_above_hull_meV_per_atom": 0, "magnetic_order": "ferromagnetic", "kind_of_order_is_decided_in_this_method": false}, "notes_on_the_results": {"notes": ["The plasma frequency is 2.48 eV along b, 2.48 along a and 1.24 normal to the ab plane, with a root mean square of 2.15.", "The resistivity times λ is 25.5 × 10⁻¹⁶ Ω m² along b, 25.5 along a and 130 normal to the ab plane, with a harmonic mean of 34.8.", "The mean plasma frequency is 1.62 eV for the majority spin and 1.41 eV for the minority spin, which add in squares. In these sums the two spins have 0.24 and 0.14 states per eV and atom, with root-mean-square velocities of 3.00 and 3.44 × 10⁵ m/s. With one relaxation time, the current's spin polarisation is 14%, in favour of the majority spin.", "The remaining notes are on the crystal's structure and ground state.", "The magnetic order is undecided, since the lowest states are too close to rank with confidence."]}, "run_times": {"this_property": ["r²SCAN+rVV10 single point with band energies, 5 runs (19 atoms, 300 k-points, spin-polarised): from 1.7 min (bands at 57 k-points) to 3.5 min (bands at 410 k-points) on 16 vCPUs (AMD EPYC), summing to 12 min.", "BoltzTraP2, band interpolation and Boltzmann transport, 3 runs (19 atoms, 14 bands): from 4 s (57 irreducible k-points) to 4 s (410 irreducible k-points) on 4 vCPUs (Intel Xeon), summing to 12 s.", "Together these used 3.3 vCPU-hours."]}}